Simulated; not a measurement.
{"reaction": "Ru(EtCp)(dmpd) + OH → Ru(cyclo[C(CH2CH2)CHCHCHCH])(dmpd) + H2O", "what": "Abstraction in the gas: OH takes H from C.", "abbreviations": {"dmpd": "2,4-dimethylpentadienyl, C7H11", "EtCp": "ethylcyclopentadienyl, C7H9"}, "about": "One reaction of two uncharged molecules in the gas. The first is a precursor for atomic layer or chemical vapour deposition, a fragment of one or the product of its earlier exchanges, and the other a co-reactant, etchant, by-product or radical that it may meet. Such reactions run where doses overlap, and are only analogues of those on a surface. The reaction was listed by rule, so the same pair may react faster in another way, and its molecules may never have been made. Each is taken as a monomer, though some, such as BH3 and many of Al's, dimerise. Formulas show which atoms are joined, and no multiple bonds.", "method": {"program": "PySCF 2.15.1, in Gaussian basis sets with density fitting. Elements beyond Kr have scalar-relativistic core potentials, and lighter ones no relativity.", "search": "The learned potential OrbMol-v2 searched each molecule's shapes, conformers and spins. It sought the path from random guesses with the bonds half made, and by drawing the free molecules together, and followed each saddle down on both sides. Isomers of one complex are taken to interconvert freely.", "structures": "The lowest few forms of each molecule and the lowest path's saddles were relaxed in ωB97X-D3(BJ), in def2-TZVP with def2-SVP on C and H. So were that path's intermediates, and the reactants' complex and the deepest one where the potential binds them by over 34 kJ/mol, in one whole spin. That functional also gave the harmonic vibrations (by finite differences), the dipoles, the Mayer bond orders and the Hirshfeld charges, whose free atoms are spherical, spin-restricted Hartree–Fock ones.", "energies": "Single points on those structures in def2-TZVPD, with no counterpoise correction. ωB97M-V is the main method, and each molecule has the spin that is lowest in it. Open shells are unrestricted, and so is a singlet saddle, pair's complex or molecule with a partly filled d shell, where ωB97X-D3(BJ) finds that lower. Those states were tested for stability only in that functional, from which the others start. The d⁰ molecules of Cr, Ru and Os were tested too, unless a doubt says otherwise, but are taken as open shells only where all four functionals prefer that by 8 kJ/mol or more, since exact exchange favours it. Other singlet molecules are restricted and untested. r²SCAN has no exact exchange, and usually puts barriers too low. Spin–orbit coupling is left out, but for the levels of free O, OH and halogen atoms, which are from separate first-order PBE0 runs in our DFT code.", "thermal_terms": "Ideal gases at 1 bar, of rigid rotors with unscaled harmonic vibrations, each in one conformer. The entropy of modes under about 100 cm⁻¹ is damped by Grimme's formula. All the methods share these terms.", "rates": "Transition-state theory from the free reactants over each saddle, with Eckart's tunnelling. That is in series with their meeting, as hard spheres 5 Å across, and with the products' parting, by detailed balance with such a meeting (or for a single product, with its falling apart at kT/h). They're forward rates, in the limit of high pressure, with any complex in a steady state. An error of 10 kJ/mol changes one eightfold at 300 °C. The shared entropies' error can be tenfold too, and isn't in the spread."}, "known_errors": ["Against measurements on small molecules, ωB97M-V missed three of our five marks. Its reaction enthalpies are off by 7 kJ/mol on average (8%) in 27 cases with no transition metal, which passed, and by 20 (24%) in 14 with one, which missed. Its 16 rates of abstraction are off threefold on average, which passed. Its 12 other rates are off twentyfold, and their changes between like cases by 106%, which missed. The worst are its only two of transition metals: Ti(NMe2)4 with NH3 is ten million times too slow, for no known reason, and Fe(CO)4 with H2, which changes spin, 20,000 times too fast. Its 20 activation energies are off by 7 kJ/mol (42%), which missed. In that order CCSD(T), which lacks that Ti case, is off by 6%, 16%, elevenfold, eightfold and 21%. Four more cases have no calculated rate. Nearly all the rates are of silanes and germanes, and none is of Mo, W, Ru, Rh or Ir, nor of an exchange between centres, a silylation, an addition to an oxo or a transfer of O.", "In 47 random cases with a rate, most of them small, a separate search from other random starts gave one over ten times higher in 1 (2%), by 300,000 times, and over ten times lower in 2.", "DFT refines only the potential's lowest saddle for a stage, unless that fails. "], "molecules": {"Ru(EtCp)(dmpd)": {"spin": "singlet", "reacting_bonds": ["C–H 1.10 Å, order 0.97"], "charges_e": ["Ru +0.34", "C -0.12"], "dipole_D": 1.03, "symmetry_number": 1}, "OH": {"spin": "doublet", "dipole_D": 1.75, "symmetry_number": 1}, "Ru(cyclo[C(CH2CH2)CHCHCHCH])(dmpd)": {"search": "This form is from a further search, which started from a like molecule's form. It's 43 kJ/mol under the first search's in ωB97M-V, from which the path was sought.", "spin": "doublet", "charges_e": ["Ru +0.34"], "dipole_D": 1.53, "symmetry_number": 1}, "H2O": {"spin": "singlet", "reacting_bonds": ["O–H 0.96 Å, order 1.00"], "dipole_D": 2.05, "symmetry_number": 2}}, "reaction_enthalpy_at_298_K_kJ_mol": {"ωB97M-V": -66.2, "PW6B95-D3(BJ)": -67.4, "PBE0-D3(BJ)": -69.3, "r²SCAN-D4": -76.1, "range": "9.9 kJ/mol, 14% of their mean size", "signs": "agree"}, "of_which_zero_point_kJ_mol": -6.4, "reaction_entropy_at_298_K_J_mol_K": 14.7, "ωB97M-V_reaction_free_energy_at_1_bar_kJ_mol": {"100 °C": -71.9, "200 °C": -73.7, "300 °C": -75.7, "400 °C": -77.8}, "paths": [{"whole_spin": "doublet", "tries": 224, "path": "The lowest found. A lower one may exist.", "stages": [{"saddle_between": "the reactants' complex and the products' complex, by descents on the potential, whose saddle is like this one", "imaginary_mode_cm-1": "1240i", "enthalpy_over_the_free_reactants_at_298_K_kJ_mol": {"ωB97M-V": -18.2, "PW6B95-D3(BJ)": -26.5, "PBE0-D3(BJ)": -32.4, "r²SCAN-D4": -44.8, "range": "26.6 kJ/mol, 87% of their mean size", "signs": "agree"}, "of_which_zero_point_kJ_mol": -5.4, "entropy_at_298_K_J_mol_K": -152.1, "parting": ["C–H 1.23 Å, order 0.67"], "forming": ["O–H 1.29 Å, order 0.41"], "charge_on_the_first_reactants_atoms_e": 0.16, "spin_on_them": 0.41, "structure_Å": "Ru 0.00 0.00 0.00; C -0.12 -1.87 1.06; H 0.33 -2.76 0.59; H -1.10 -2.07 1.49; C 0.81 -1.00 1.70; C 2.27 -1.38 1.84; H 2.43 -1.89 2.80; H 2.93 -0.51 1.80; H 2.56 -2.08 1.04; C 0.43 0.33 2.09; H 1.23 0.97 2.48; C -0.78 0.99 1.72; C -1.85 0.28 1.07; H -2.61 0.92 0.62; H -2.25 -0.64 1.49; C -0.84 2.50 1.88; H -1.29 2.76 2.85; H -1.47 2.94 1.09; H 0.16 2.95 1.83; C -2.73 -0.60 -2.97; H -2.20 -1.16 -3.75; H -3.79 -0.47 -3.24; H -2.78 -1.39 -2.02; C -2.05 0.69 -2.56; H -2.65 1.21 -1.80; H -2.02 1.36 -3.44; C -0.64 0.53 -2.06; C 0.16 1.59 -1.51; H -0.17 2.61 -1.36; C 1.47 1.07 -1.22; H 2.31 1.63 -0.82; C 1.47 -0.32 -1.58; H 2.31 -1.00 -1.50; C 0.17 -0.64 -2.09; H -0.14 -1.62 -2.45; O -2.66 -2.18 -1.01; H -1.92 -1.70 -0.58"}], "lowest_complexes_found": [{"what": "the reactants' complex", "enthalpy_over_the_free_reactants_at_298_K_kJ_mol": {"ωB97M-V": -134.8, "PW6B95-D3(BJ)": -131.3, "PBE0-D3(BJ)": -126.1, "r²SCAN-D4": -146.5, "range": "20.4 kJ/mol, 15% of their mean size", "signs": "agree"}, "entropy_at_298_K_J_mol_K": -125.8, "parting": ["C–H 1.10 Å, order 0.96"], "forming": ["O–H 3.06 Å, order 0.00"], "other_bonds_between_the_two": ["Ru–O 1.98 Å, order 0.82"], "charge_on_the_first_reactants_atoms_e": 0.28, "spin_on_them": 0.85}]}], "rates": {"°C": [100, 200, 300, 400], "log10_rate_constant_cm3_per_molecule_and_s": {"ωB97M-V": [-11.8, -12.2, -12.4, -12.5], "PW6B95-D3(BJ)": [-10.7, -11.3, -11.6, -11.9], "PBE0-D3(BJ)": [-9.9, -10.6, -11.1, -11.4], "r²SCAN-D4": [-9.3, -9.5, -10.0, -10.5], "range": [2.5, 2.7, 2.4, 2.0]}, "ωB97M-V_log10_chance_per_collision": [-2.6, -3.0, -3.2, -3.4], "ωB97M-V_limited_at_300_°C_by": "a saddle", "ωB97M-V_tunnelling_factor_at_the_highest_saddle": [1.0, 1.0, 1.0, 1.0]}, "doubts": ["Some of these results are doubtful; see the notes after them."], "notes_on_the_results": {"doubts": ["Its highest saddle lies below the free reactants in electronic energy, where transition-state theory overstates the rate. No barrier was sought on the way into the complex before it."]}, "run_times": ["search over shapes, conformers and spins, with the learned potential OrbMol-v2, 2 runs (34 to 35 atoms): 311 to 433 s each on 16 vCPUs (AMD EPYC).", "ωB97X-D3(BJ) relaxations and vibrations, and single points in four functionals, in PySCF, 3 runs (34 to 35 atoms): 7,473 to 8,409 s each on 16 vCPUs (AMD EPYC, Intel Xeon).", "search over shapes, conformers and spins, with the learned potential OrbMol-v2, 2 runs (2 to 3 atoms): 9 to 13 s each on 4 vCPUs (Intel Xeon).", "ωB97X-D3(BJ) relaxations and vibrations, and single points in four functionals, in PySCF, 2 runs (2 to 3 atoms): 7 to 18 s each on 4 vCPUs (AMD EPYC).", "search for a reaction's path, with the learned potential OrbMol-v2, 2 runs (37 atoms): 1,904 to 1,980 s each on 16 vCPUs (AMD EPYC).", "ωB97X-D3(BJ) saddle search and vibrations, and single points in four functionals, in PySCF (37 atoms): 17,061 s on 16 vCPUs (AMD EPYC).", "ωB97X-D3(BJ) relaxation of a complex, its vibrations, and single points in four functionals, in PySCF (37 atoms): 10,516 s on 16 vCPUs (AMD EPYC)."]}